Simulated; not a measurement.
{"material": "Fm-3m Rh₂P(111) on P2/c LuTaO₄(010)", "family": "metals on semiconductors and insulators", "design": {"substrate": "LuTaO4", "film": "Rh2P", "fit": 1}, "method": "One abrupt interface between two stoichiometric slabs in vacuum, at 0 K, with the film strained to the substrate. Each crystal was relaxed beforehand in r²SCAN+rVV10 in VASP. The learned potential PET-MAD ranked its faces and endings, and with D3 chose the arrangement, and but for a ferromagnet set the film's thinning and inner displacements and each slab's far face, which DFT holds as they are. r²SCAN+rVV10 in our DFT code (PAW, 480 eV, dipole correction) relaxed up to 6 Å on each side of the interface, and the same atoms of each slab alone, for up to three pairs of endings. The values are those of the pair with the highest work of separation less what its two cuts cost in the potential. Band edges are those of the unstrained bulk crystals in HSE06, plus any spin–orbit shift from r²SCAN in VASP, lined up by the atoms' potentials in each slab's middle, and followed to the interface along any field there.", "check_against_measurements": {"summary": "The barriers were compared with published measurements on 249 pairs, whatever face was measured and with a pair's two barriers related by its measured gap, and were 0.45 eV off for electrons and 0.53 for holes (root mean square), with the largest misses on wide gaps. Their differences between two substrates under one metal beat predicting none, though for electrons only narrowly without the gaps of over 5 eV, but those between two metals on one substrate didn't: they were 0.44 eV off against 0.38, though 70% of those measured at 0.2 eV or more had the right sign. The works were compared with those of 62 pairs, mostly from liquid drops on ceramics or glass and then raised by 28% (the median by which the solid metals' calculated surface energies exceed their liquids' measured surface tensions), and were 0.76 J/m² too high on average, most of all on nitrides, SiC and diamond, and their differences were worse than predicting none (1.04 against 0.54 J/m²). The dipole is unchecked. Where two metals' barriers were calculated to differ by 0.65 eV or more, the measured difference was typically a third of that, so a ranking of metals is the calculation's, and may not hold in real contacts. The 25 electron barriers that were calculated at 0.6 eV or less, with 1.5 eV or more for holes, were 0.5 eV too low on average. About a fifth of the library was added after this comparison: most of its magnets, ordered alloys and semimetals, every crystal of over 24 atoms, and those with Pr, Nd or a noble gas. Eleven electron barriers with those metals, seven of them Cr's, were then 0.77 eV off, or 0.43 without Cr on BN, which was 2.2 eV too low. Three more were stopped unfinished.", "properties": {"electron barrier": {"bar": "missed, with an error in a change of substrate of 0.63 eV, against a bar of 0.40 and 1.31 for predicting no change", "least_change_taken_as_resolved": "0.65 eV"}, "hole barrier": {"bar": "missed, with an error in a change of substrate of 0.80 eV, against a bar of 0.40 and 1.71 for predicting no change", "least_change_taken_as_resolved": "0.8 eV"}}, "failed": {"a barrier's change between two metals on one substrate": "an error of 0.44 eV, against a bar of 0.40 and 0.38 for predicting no change", "work of separation": "an error in a change of 1.04 J/m², against a bar of 0.45 and 0.54 for predicting no change"}}, "known_limit": "Against measurements of liquid metals on crystals with a gap, this method's works of separation did worse than predicting no change. They are those of ideal, clean faces, and can be many times the measured ones, above all on diamond, SiC and nitrides. Where our DFT code holds a lanthanide's 4f shell in the core, it uses pslibrary's PAW files with an added f projector. That projector was set by agreement with VASP, so a repeat in VASP isn't wholly independent.", "warnings": ["The 4f electrons of Lu are held in the core, as for a trivalent atom.", "Nothing tests whether the two crystals would react, or whether this interface could be grown. Other faces, endings or oxygen contents can give very different values."], "substrate": {"formula": "LuTaO4", "space_group": "P2/c", "lattice_lengths_A": [5.021, 5.373, 5.188], "face": "(010)", "cells_in_the_ending": 1, "outer_planes_before_relaxing": "O₂, Lu at 0.8 Å, Ta at 1.2 Å, O₂ at 1.9 Å", "hse06_gap_eV": 5.71, "spin_orbit_coupling_included": true, "bare_ionisation_energy_eV": 8.83, "bare_electron_affinity_eV": 3.12}, "film": {"formula": "Rh2P", "space_group": "Fm-3m", "lattice_lengths_A": [5.498, 5.498, 5.498], "face": "(111)", "cells_in_the_ending": 1, "outer_planes_before_relaxing": "Rh, P at 0.8 Å, Rh at 1.6 Å", "bare_work_function_eV": 4.67}, "fit": "4 cells of Rh₂P(111) on 2 of LuTaO₄(010), with [1-21] along [101], in 51.8 Å² and 144 atoms; the film is strained by +2.2% and −3.1% in the plane and +0.9% along its normal", "values": {"electron_barrier_eV": 1.1, "hole_barrier_eV": 4.61, "work_of_separation_J_per_m2": 0.81, "shortest_distance_across_A": 2.21, "interface_dipole_eV": 0.45}, "standard_errors": {}, "definitions": {"electron_barrier_eV": "The substrate's conduction edge less the Fermi level.", "hole_barrier_eV": "The Fermi level less the substrate's valence edge.", "work_of_separation_J_per_m2": "The energy to part the interface into two relaxed slabs, with the film still strained.", "shortest_distance_across_A": "The shortest distance between an atom of the substrate and one of the film.", "interface_dipole_eV": "How far joining raises the film's levels against the substrate's, from where a common vacuum level puts them."}, "search": ["the learned potential PET-MAD, with D3's dispersion, relaxed 32 placings, and has a work of separation of 0.97 J/m² for this one", "LuTaO₄ ends, before relaxing and in one cell of its face, in O₂, Lu at 0.8 Å, Ta at 1.2 Å, O₂ at 1.9 Å", "Rh₂P ends, before relaxing and in one cell of its face, in Rh, P at 0.8 Å, Rh at 1.6 Å"], "other_endings": [], "bonding": "shortest distance across 2.21 Å (Rh–O, the film's atom first); contacts within 1.17 times their covalent radii and 0.7 Å of both atoms' shortest: Rh–O 7.7 per nm² at 2.21–2.27 Å", "structure": {"cell_A": [[-4.493, 5.161, 0.0], [-5.549, -5.161, 0.0], [0.0, 0.0, 48.0]], "symbols": "O O Lu Ta O O O O Ta Lu O O O O Lu Ta O O O O Ta Lu O O O O Lu Ta O O O O Ta Lu O O O O Lu Ta O O O O Ta Lu O O O O Lu Ta O O O O Ta Lu O O O O Lu Ta O O O O Ta Lu O O O O Lu Ta O O O O Ta Lu O O O O Lu Ta O O O O Ta Lu O O Rh P Rh Rh P Rh Rh P Rh Rh P Rh Rh P Rh Rh P Rh Rh P Rh Rh P Rh Rh P Rh Rh P Rh Rh P Rh Rh P Rh Rh P Rh Rh P Rh Rh P Rh Rh P Rh", "substrate_atoms": 96, "positions_from_the_learned_potential_A": [[-3.37, 2.39, 7.09], [-1.39, 0.19, 7.09], [-4.63, 3.87, 8.05], [-2.38, 1.29, 8.18], [-8.73, 0.05, 8.94], [-6.6, -2.63, 8.94], [-1.33, -0.03, 9.76], [-3.42, 2.61, 9.75], [-7.66, -1.29, 10.45], [-5.42, -3.87, 10.8], [-6.5, -2.13, 11.63], [-8.83, -0.46, 11.62], [-3.57, 2.11, 12.51], [-1.19, 0.47, 12.51], [-4.62, 3.87, 13.32], [-2.38, 1.29, 13.7], [-8.71, -0.0, 14.41], [-6.62, -2.58, 14.41], [-1.33, 0.0, 15.13], [-3.43, 2.58, 15.13], [-7.66, -1.29, 15.84], [-5.42, -3.87, 16.22], [-6.47, -2.11, 17.03], [-8.85, -0.47, 17.03], [-3.57, 2.11, 17.89], [-1.19, 0.47, 17.89], [-4.62, 3.87, 18.7], [-2.38, 1.29, 19.08], [-8.71, -0.0, 19.79], [-6.62, -2.58, 19.79], [-1.33, 0.0, 20.5], [-3.43, 2.58, 20.5], [-7.66, -1.29, 21.21], [-5.42, -3.87, 21.59], [-6.47, -2.11, 22.4], [-8.85, -0.47, 22.4], [-3.54, 2.12, 23.32], [-1.21, 0.46, 23.33], [-4.62, 3.88, 24.08], [-2.39, 1.28, 24.49], [-8.69, 0.0, 25.19], [-6.63, -2.59, 25.2], [-1.29, -0.03, 26.03], [-3.45, 2.59, 26.01], [-7.66, -1.28, 26.65], [-5.42, -3.85, 26.97], [-6.57, -2.21, 27.83], [-8.73, -0.3, 27.81], [-3.9, -2.77, 7.09], [-6.41, 0.19, 7.09], [-5.16, -1.29, 8.05], [-7.4, 1.29, 8.18], [-3.71, 0.05, 8.94], [-6.07, 2.53, 8.94], [-6.36, -0.03, 9.76], [-3.95, -2.55, 9.75], [-2.64, -1.29, 10.45], [-4.89, 1.29, 10.8], [-5.97, 3.03, 11.63], [-3.81, -0.46, 11.62], [-4.1, -3.05, 12.51], [-6.21, 0.47, 12.51], [-5.15, -1.29, 13.32], [-7.4, 1.29, 13.7], [-3.69, -0.0, 14.41], [-6.09, 2.58, 14.41], [-6.35, 0.0, 15.13], [-3.95, -2.58, 15.13], [-2.64, -1.29, 15.84], [-4.89, 1.29, 16.22], [-5.94, 3.05, 17.03], [-3.83, -0.47, 17.03], [-4.1, -3.05, 17.89], [-6.21, 0.47, 17.89], [-5.15, -1.29, 18.7], [-7.4, 1.29, 19.08], [-3.69, -0.0, 19.79], [-6.09, 2.58, 19.79], [-6.35, 0.0, 20.5], [-3.95, -2.58, 20.5], [-2.64, -1.29, 21.21], [-4.89, 1.29, 21.59], [-5.94, 3.05, 22.4], [-3.83, -0.47, 22.4], [-4.07, -3.04, 23.31], [-6.23, 0.47, 23.31], [-5.15, -1.29, 24.07], [-7.39, 1.3, 24.48], [-3.68, -0.01, 25.19], [-6.1, 2.59, 25.19], [-6.32, -0.01, 25.98], [-4.0, -2.55, 25.98], [-2.64, -1.3, 26.67], [-4.9, 1.29, 26.95], [-6.27, 2.71, 27.85], [-3.59, -0.19, 27.83], [-2.54, 2.61, 40.91], [-1.03, 0.89, 40.17], [-3.16, 0.46, 39.35], [-0.96, 0.88, 37.78], [-3.09, 0.45, 36.98], [-2.44, 2.59, 36.19], [-3.02, 0.44, 34.61], [-2.37, 2.58, 33.81], [-0.87, 0.86, 33.01], [-2.31, 2.57, 31.43], [-0.82, 0.83, 30.63], [-2.95, 0.46, 29.82], [-5.31, 0.03, 40.91], [-3.81, -1.69, 40.17], [-5.93, -2.12, 39.35], [-3.73, -1.7, 37.78], [-5.86, -2.13, 36.98], [-5.22, 0.01, 36.19], [-5.79, -2.15, 34.61], [-5.15, 0.0, 33.81], [-3.65, -1.71, 33.02], [-5.11, -0.02, 31.42], [-3.6, -1.73, 30.67], [-5.66, -2.27, 29.81], [-1.68, -1.26, 40.91], [-4.67, 2.18, 40.17], [-6.79, 1.75, 39.35], [-4.59, 2.17, 37.78], [-6.72, 1.74, 36.98], [-1.58, -1.28, 36.19], [-6.65, 1.72, 34.6], [-1.51, -1.29, 33.81], [-4.51, 2.14, 33.0], [-1.45, -1.3, 31.43], [-4.45, 2.15, 30.62], [-6.56, 1.69, 29.81], [-4.45, -3.84, 40.91], [-7.44, -0.4, 40.17], [-4.02, 4.33, 39.35], [-7.37, -0.41, 37.78], [-3.95, 4.32, 36.98], [-4.36, -3.86, 36.19], [-3.88, 4.3, 34.61], [-4.29, -3.87, 33.82], [-7.28, -0.44, 33.03], [-4.22, -3.88, 31.46], [-7.24, -0.43, 30.67], [-3.82, 4.31, 29.83]], "relaxed_positions_A": [[-3.37, 2.39, 7.09], [-1.39, 0.19, 7.09], [-4.63, 3.87, 8.05], [-2.38, 1.29, 8.18], [-8.73, 0.05, 8.94], [-6.6, -2.63, 8.94], [-1.33, -0.03, 9.76], [-3.42, 2.61, 9.75], [-7.66, -1.29, 10.45], [-5.42, -3.87, 10.8], [-6.5, -2.13, 11.63], [-8.83, -0.46, 11.62], [-3.57, 2.11, 12.51], [-1.19, 0.47, 12.51], [-4.62, 3.87, 13.32], [-2.38, 1.29, 13.7], [-8.71, -0.0, 14.41], [-6.62, -2.58, 14.41], [-1.33, 0.0, 15.13], [-3.43, 2.58, 15.13], [-7.66, -1.29, 15.84], [-5.42, -3.87, 16.22], [-6.47, -2.11, 17.03], [-8.85, -0.47, 17.03], [-3.57, 2.11, 17.89], [-1.19, 0.47, 17.89], [-4.62, 3.87, 18.7], [-2.38, 1.29, 19.08], [-8.71, -0.0, 19.79], [-6.62, -2.58, 19.79], [-1.33, 0.0, 20.5], [-3.43, 2.58, 20.5], [-7.66, -1.29, 21.21], [-5.42, -3.87, 21.59], [-6.47, -2.11, 22.4], [-8.85, -0.47, 22.4], [-3.56, 2.12, 23.29], [-1.2, 0.46, 23.29], [-4.63, 3.87, 24.08], [-2.38, 1.29, 24.46], [-8.69, -0.01, 25.11], [-6.64, -2.57, 25.14], [-1.3, -0.0, 25.98], [-3.48, 2.59, 25.96], [-7.68, -1.26, 26.61], [-5.44, -3.81, 26.93], [-6.62, -2.23, 27.77], [-8.69, -0.19, 27.73], [-3.9, -2.77, 7.09], [-6.41, 0.19, 7.09], [-5.16, -1.29, 8.05], [-7.4, 1.29, 8.18], [-3.71, 0.05, 8.94], [-6.07, 2.53, 8.94], [-6.36, -0.03, 9.76], [-3.95, -2.55, 9.75], [-2.64, -1.29, 10.45], [-4.89, 1.29, 10.8], [-5.97, 3.03, 11.63], [-3.81, -0.46, 11.62], [-4.1, -3.05, 12.51], [-6.21, 0.47, 12.51], [-5.15, -1.29, 13.32], [-7.4, 1.29, 13.7], [-3.69, -0.0, 14.41], [-6.09, 2.58, 14.41], [-6.35, 0.0, 15.13], [-3.95, -2.58, 15.13], [-2.64, -1.29, 15.84], [-4.89, 1.29, 16.22], [-5.94, 3.05, 17.03], [-3.83, -0.47, 17.03], [-4.1, -3.05, 17.89], [-6.21, 0.47, 17.89], [-5.15, -1.29, 18.7], [-7.4, 1.29, 19.08], [-3.69, -0.0, 19.79], [-6.09, 2.58, 19.79], [-6.35, 0.0, 20.5], [-3.95, -2.58, 20.5], [-2.64, -1.29, 21.21], [-4.89, 1.29, 21.59], [-5.94, 3.05, 22.4], [-3.83, -0.47, 22.4], [-4.1, -3.04, 23.27], [-6.21, 0.47, 23.27], [-5.16, -1.29, 24.08], [-7.4, 1.3, 24.44], [-3.68, -0.01, 25.13], [-6.11, 2.6, 25.13], [-6.32, 0.0, 25.92], [-4.01, -2.57, 25.92], [-2.64, -1.3, 26.63], [-4.9, 1.28, 26.92], [-6.22, 2.74, 27.78], [-3.67, -0.25, 27.76], [-2.51, 2.61, 40.84], [-1.01, 0.88, 40.1], [-3.13, 0.45, 39.28], [-0.93, 0.87, 37.71], [-3.06, 0.44, 36.91], [-2.42, 2.59, 36.12], [-3.0, 0.43, 34.53], [-2.35, 2.57, 33.73], [-0.85, 0.85, 32.93], [-2.26, 2.56, 31.34], [-0.77, 0.82, 30.53], [-2.9, 0.46, 29.74], [-5.29, 0.03, 40.84], [-3.78, -1.7, 40.1], [-5.91, -2.13, 39.28], [-3.71, -1.71, 37.71], [-5.84, -2.14, 36.91], [-5.19, 0.01, 36.12], [-5.77, -2.16, 34.53], [-5.12, -0.01, 33.74], [-3.63, -1.72, 32.94], [-5.06, -0.04, 31.33], [-3.55, -1.74, 30.59], [-5.59, -2.28, 29.73], [-1.65, -1.26, 40.84], [-4.64, 2.17, 40.1], [-6.77, 1.74, 39.28], [-4.57, 2.16, 37.71], [-6.7, 1.73, 36.91], [-1.56, -1.28, 36.12], [-6.64, 1.72, 34.52], [-1.49, -1.3, 33.73], [-4.48, 2.13, 32.92], [-1.42, -1.32, 31.35], [-4.41, 2.12, 30.52], [-6.54, 1.65, 29.74], [-4.43, -3.84, 40.84], [-7.41, -0.41, 40.1], [-3.99, 4.32, 39.28], [-7.34, -0.42, 37.71], [-3.92, 4.31, 36.91], [-4.33, -3.87, 36.12], [-3.87, 4.29, 34.52], [-4.27, -3.89, 33.75], [-7.25, -0.45, 32.94], [-4.18, -3.9, 31.38], [-7.2, -0.46, 30.58], [-3.8, 4.28, 29.76]], "largest_force_eV_per_A": 0.035}, "run_times": ["structure search with the learned potential PET-MAD and D3 (144 atoms): 317 s on 16 vCPUs (AMD EPYC).", "r²SCAN+rVV10 potentials and edges of a bulk crystal in our DFT code (12 atoms): 5 s on 16 vCPUs (AMD EPYC).", "HSE06 band edges of a bulk crystal in our DFT code (12 atoms): 39 s on 16 vCPUs (AMD EPYC).", "r²SCAN+rVV10 relaxation of a slab in our DFT code, 2 runs (96 to 144 atoms): 127 to 3,176 s each on 16 vCPUs (AMD EPYC, Intel Xeon).", "r²SCAN+rVV10 single point of a slab in our DFT code, 2 runs (96 to 144 atoms): 169 to 1,602 s each on 16 vCPUs (AMD EPYC).", "r²SCAN+rVV10 relaxation of a slab in our DFT code (48 atoms): 56 s on 16 vCPUs (Intel Xeon).", "r²SCAN+rVV10 single point of a slab in our DFT code (48 atoms): 41 s on 16 vCPUs (AMD EPYC)."]}